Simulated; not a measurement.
{"series": "Adsorption of the hydrides of Si, P, S and Cl on bare amorphous HfO₂", "what_changes": "the element", "about": "These values are gathered from the members' own records, and the series may have further members that aren't given here. A pair of members is compared in the methods that have both. The methods disagree on it if two put it in opposite orders, each by more than any stated margin, and it's otherwise too close to tell if one is within that margin. Signs are counted likewise. A percentage is null where the mean size is within the margin. Agreement between methods doesn't show that they're right.", "quantities": [{"quantity": "adsorption energy, in eV", "methods_and_checks": ["Plane-wave PAW DFT, with one adsorbate in a periodic slab's cell. A learned potential proposed the poses, r²SCAN+rVV10 relaxed the best, and the other functionals took its lowest structure, which they relaxed again on metals and left as it was elsewhere, so another form may be lower in them. Each value is for the lowest structure found in which the adsorbate stays whole, counted from the clean slab and the free adsorbate, and is negative for binding. A member that reacted in every start, or in effect in its lowest structure, is missing. Reactions weren't searched for and no barrier was calculated, so a member with no remark on a lower product may be only metastable too. Members can also differ in their cell, as each one's coverage shows, and unlike surfaces in their slab's thickness and in how fully they're ended."], "members": [{"member": "SiH4", "note": "0.8 per nm²; H bonded to the surface's Hf at 1.94 Å; the search also met a lower product of a reaction, at -1.50 eV in r²SCAN+rVV10; its class is unchecked against measurements", "r²SCAN+rVV10": -0.87, "rev-vdW-DF2": -0.56, "RPBE-D3": -0.4, "HSE06-D3": -1.04, "ωB97M-V": -0.87}, {"member": "PH3", "note": "0.8 per nm²; P bonded to the surface's Hf at 2.82 Å; its class is unchecked against measurements", "r²SCAN+rVV10": -1.11, "rev-vdW-DF2": -0.98, "RPBE-D3": -0.93, "HSE06-D3": -1.2, "ωB97M-V": -1.11}, {"member": "H2S", "note": "0.8 per nm²; S bonded to the surface's Hf at 2.75 Å, hydrogen-bonded; the search also met a lower product of a reaction, at -2.12 eV in r²SCAN+rVV10; its class is unchecked against measurements", "r²SCAN+rVV10": -1.12, "rev-vdW-DF2": -0.99, "RPBE-D3": -0.88, "HSE06-D3": -1.15, "ωB97M-V": -1.03}, {"member": "HCl", "note": "0.8 per nm²; Cl partly bonded to the surface's Hf at 3.36 Å, hydrogen-bonded; the search also met a lower product of a reaction, at -2.73 eV in r²SCAN+rVV10; its class is unchecked against measurements; its own record has a doubt. ", "r²SCAN+rVV10": -0.43, "rev-vdW-DF2": -0.34, "RPBE-D3": -0.33, "HSE06-D3": -0.46, "ωB97M-V": -0.36}], "agreement": {"margin": 0.05, "all methods": {"on_each_member's_sign": {"agree": 4, "disagree": 0}, "on_each_pair's_order": {"agree": 5, "disagree": 0, "too_close_to_tell": 1}}, "rev-vdW-DF2 against r²SCAN+rVV10": {"on_each_member's_sign": {"agree": 4, "disagree": 0}, "on_each_pair's_order": {"agree": 5, "disagree": 0, "too_close_to_tell": 1}, "mean_difference": 0.165, "mean_absolute_difference_as_percent_of_the_mean_size": 18.7, "mean_absolute_difference_in_changes_between_members_as_percent_of_their_mean_size": 28.6}, "RPBE-D3 against r²SCAN+rVV10": {"on_each_member's_sign": {"agree": 4, "disagree": 0}, "on_each_pair's_order": {"agree": 5, "disagree": 0, "too_close_to_tell": 1}, "mean_difference": 0.248, "mean_absolute_difference_as_percent_of_the_mean_size": 28.0, "mean_absolute_difference_in_changes_between_members_as_percent_of_their_mean_size": 50.6}, "HSE06-D3 against r²SCAN+rVV10": {"on_each_member's_sign": {"agree": 4, "disagree": 0}, "on_each_pair's_order": {"agree": 5, "disagree": 0, "too_close_to_tell": 1}, "mean_difference": -0.08, "mean_absolute_difference_as_percent_of_the_mean_size": 9.1, "mean_absolute_difference_in_changes_between_members_as_percent_of_their_mean_size": 20.8}, "ωB97M-V against r²SCAN+rVV10": {"on_each_member's_sign": {"agree": 4, "disagree": 0}, "on_each_pair's_order": {"agree": 5, "disagree": 0, "too_close_to_tell": 1}, "mean_difference": 0.04, "mean_absolute_difference_as_percent_of_the_mean_size": 4.5, "mean_absolute_difference_in_changes_between_members_as_percent_of_their_mean_size": 14.7}}}]}